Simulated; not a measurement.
{"series": "Wet etching by water, helped by H₃PO₄, with 3 further water molecules: Ge–GeH₃, with OH or GeH₃ on the centre", "what_changes": "the number of GeH₃ groups on the centre", "about": "These values are gathered from the members' own records, and the series may have further members that aren't given here. A pair of members is compared in the methods that have both. The methods disagree on it if two put it in opposite orders, each by more than any stated margin, and it's otherwise too close to tell if one is within that margin. Signs are counted likewise. A percentage is null where the mean size is within the margin. Agreement between methods doesn't show that they're right.", "quantities": [{"quantity": "the free-energy barrier at 25 °C, in kJ/mol, as the largest rise from the separate reactants, their complex or an intermediate", "methods_and_checks": ["Each cluster is a free molecule, whose name gives the bond that breaks after a dash, or as atoms 1 and 2 of its SMILES, and one step's rate isn't a film's etch rate. The functionals' values are def2-TZVPD single points by PySCF 2.15.1, in SMD water unless another continuum is named, on B3LYP-D4's structures, which a learned potential proposed, and with B3LYP-D4's vibrations. Any CCSD(T) is Psi4 1.11's DLPNO, with MP2's correction to the basis limit and ωB97M-V's solvation. The separate reactants are the cluster alone, and the etchant with its waters, each at 1 mol/L but for water, which is pure. Every method's barrier is along the path whose top is the lowest found by ωB97M-V, though it may start from a minimum beside that path, and every method's highest free energy is on that same path, which needn't be the lowest by the other methods. These calculations missed their check against measurements. ωB97M-V's barriers are 13 kJ/mol (17%) off on average for molecules in water, and order 49 of 53 clearly different pairs rightly, but its differences are about as far off as the measured ones are large. Against films' etch rates it's 27 kJ/mol (30%) off for Si, Ge and their compounds, and 44 (54%) too low for metals' oxides. It orders only 24 of 35 clear pairs of films rightly, and wrongly makes nitride faster than silica in dilute HF, and Ge slower than Si in H₂O₂.", "Water's own path also runs in such a bath, so a barrier above water's doesn't mean that this etchant slows the step."], "members": [{"member": "Ge(OH)₃–GeH₃", "note": "Associative.", "ωB97M-V": 162.2, "PBE0-D3(BJ)": 153.9, "r²SCAN-D4": 149.8, "LC-ωPBE-D3(BJ)": 172.1, "ωB97M-V in C-PCM": 170.0}, {"member": "Ge(GeH₃)(OH)₂–GeH₃", "note": "Direct.", "ωB97M-V": 142.9, "PBE0-D3(BJ)": 131.7, "r²SCAN-D4": 124.6, "LC-ωPBE-D3(BJ)": 151.1, "ωB97M-V in C-PCM": 152.0}, {"member": "Ge(GeH₃)₂(OH)–GeH₃", "note": "Direct.", "ωB97M-V": 144.3, "PBE0-D3(BJ)": 141.3, "r²SCAN-D4": 140.1, "LC-ωPBE-D3(BJ)": 155.4, "ωB97M-V in C-PCM": 163.1}, {"member": "Ge(GeH₃)₃–GeH₃", "note": "Direct. Its record lists a doubt.", "ωB97M-V": 176.7, "PBE0-D3(BJ)": 181.5, "r²SCAN-D4": 182.2, "LC-ωPBE-D3(BJ)": 189.7, "ωB97M-V in C-PCM": 196.4}], "agreement": {"margin": 4.0, "all methods": {"on_each_member's_sign": {"agree": 4, "disagree": 0}, "on_each_pair's_order": {"agree": 5, "disagree": 0, "too_close_to_tell": 1}}, "PBE0-D3(BJ) against ωB97M-V": {"on_each_member's_sign": {"agree": 4, "disagree": 0}, "on_each_pair's_order": {"agree": 5, "disagree": 0, "too_close_to_tell": 1}, "mean_difference": -4.42, "mean_absolute_difference_as_percent_of_the_mean_size": 4.4, "mean_absolute_difference_in_changes_between_members_as_percent_of_their_mean_size": 44.7}, "r²SCAN-D4 against ωB97M-V": {"on_each_member's_sign": {"agree": 4, "disagree": 0}, "on_each_pair's_order": {"agree": 5, "disagree": 0, "too_close_to_tell": 1}, "mean_difference": -7.35, "mean_absolute_difference_as_percent_of_the_mean_size": 6.5, "mean_absolute_difference_in_changes_between_members_as_percent_of_their_mean_size": 66.7}, "LC-ωPBE-D3(BJ) against ωB97M-V": {"on_each_member's_sign": {"agree": 4, "disagree": 0}, "on_each_pair's_order": {"agree": 5, "disagree": 0, "too_close_to_tell": 1}, "mean_difference": 10.5, "mean_absolute_difference_as_percent_of_the_mean_size": 6.7, "mean_absolute_difference_in_changes_between_members_as_percent_of_their_mean_size": 13.1}, "ωB97M-V in C-PCM against ωB97M-V": {"on_each_member's_sign": {"agree": 4, "disagree": 0}, "on_each_pair's_order": {"agree": 5, "disagree": 0, "too_close_to_tell": 1}, "mean_difference": 13.9, "mean_absolute_difference_as_percent_of_the_mean_size": 8.8, "mean_absolute_difference_in_changes_between_members_as_percent_of_their_mean_size": 38.1}}}, {"quantity": "the path's highest free energy above the separate reactants at 25 °C, in kJ/mol", "methods_and_checks": ["Each cluster is a free molecule, whose name gives the bond that breaks after a dash, or as atoms 1 and 2 of its SMILES, and one step's rate isn't a film's etch rate. The functionals' values are def2-TZVPD single points by PySCF 2.15.1, in SMD water unless another continuum is named, on B3LYP-D4's structures, which a learned potential proposed, and with B3LYP-D4's vibrations. Any CCSD(T) is Psi4 1.11's DLPNO, with MP2's correction to the basis limit and ωB97M-V's solvation. The separate reactants are the cluster alone, and the etchant with its waters, each at 1 mol/L but for water, which is pure. Every method's barrier is along the path whose top is the lowest found by ωB97M-V, though it may start from a minimum beside that path, and every method's highest free energy is on that same path, which needn't be the lowest by the other methods. These calculations missed their check against measurements. ωB97M-V's barriers are 13 kJ/mol (17%) off on average for molecules in water, and order 49 of 53 clearly different pairs rightly, but its differences are about as far off as the measured ones are large. Against films' etch rates it's 27 kJ/mol (30%) off for Si, Ge and their compounds, and 44 (54%) too low for metals' oxides. It orders only 24 of 35 clear pairs of films rightly, and wrongly makes nitride faster than silica in dilute HF, and Ge slower than Si in H₂O₂.", "Water's own path also runs in such a bath, so a barrier above water's doesn't mean that this etchant slows the step."], "members": [{"member": "Ge(OH)₃–GeH₃", "ωB97M-V": 162.2, "PBE0-D3(BJ)": 153.9, "r²SCAN-D4": 149.8, "LC-ωPBE-D3(BJ)": 172.1, "ωB97M-V in C-PCM": 170.0}, {"member": "Ge(GeH₃)(OH)₂–GeH₃", "ωB97M-V": 142.9, "PBE0-D3(BJ)": 131.7, "r²SCAN-D4": 124.6, "LC-ωPBE-D3(BJ)": 151.1, "ωB97M-V in C-PCM": 152.0}, {"member": "Ge(GeH₃)₂(OH)–GeH₃", "ωB97M-V": 144.3, "PBE0-D3(BJ)": 141.3, "r²SCAN-D4": 140.1, "LC-ωPBE-D3(BJ)": 155.4, "ωB97M-V in C-PCM": 163.1}, {"member": "Ge(GeH₃)₃–GeH₃", "ωB97M-V": 176.7, "PBE0-D3(BJ)": 181.5, "r²SCAN-D4": 182.2, "LC-ωPBE-D3(BJ)": 189.7, "ωB97M-V in C-PCM": 196.4}], "agreement": {"margin": 4.0, "all methods": {"on_each_member's_sign": {"agree": 4, "disagree": 0}, "on_each_pair's_order": {"agree": 5, "disagree": 0, "too_close_to_tell": 1}}, "PBE0-D3(BJ) against ωB97M-V": {"on_each_member's_sign": {"agree": 4, "disagree": 0}, "on_each_pair's_order": {"agree": 5, "disagree": 0, "too_close_to_tell": 1}, "mean_difference": -4.42, "mean_absolute_difference_as_percent_of_the_mean_size": 4.4, "mean_absolute_difference_in_changes_between_members_as_percent_of_their_mean_size": 44.7}, "r²SCAN-D4 against ωB97M-V": {"on_each_member's_sign": {"agree": 4, "disagree": 0}, "on_each_pair's_order": {"agree": 5, "disagree": 0, "too_close_to_tell": 1}, "mean_difference": -7.35, "mean_absolute_difference_as_percent_of_the_mean_size": 6.5, "mean_absolute_difference_in_changes_between_members_as_percent_of_their_mean_size": 66.7}, "LC-ωPBE-D3(BJ) against ωB97M-V": {"on_each_member's_sign": {"agree": 4, "disagree": 0}, "on_each_pair's_order": {"agree": 5, "disagree": 0, "too_close_to_tell": 1}, "mean_difference": 10.5, "mean_absolute_difference_as_percent_of_the_mean_size": 6.7, "mean_absolute_difference_in_changes_between_members_as_percent_of_their_mean_size": 13.1}, "ωB97M-V in C-PCM against ωB97M-V": {"on_each_member's_sign": {"agree": 4, "disagree": 0}, "on_each_pair's_order": {"agree": 5, "disagree": 0, "too_close_to_tell": 1}, "mean_difference": 13.9, "mean_absolute_difference_as_percent_of_the_mean_size": 8.8, "mean_absolute_difference_in_changes_between_members_as_percent_of_their_mean_size": 38.1}}}]}